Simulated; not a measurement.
{"material": "P6₃/mmc Ta₄AlC₃(0001) on Fm-3m HfO₂(111)", "family": "metals on semiconductors and insulators", "design": {"substrate": "HfO2 Fm-3m", "film": "Ta4AlC3", "fit": 1}, "method": "One abrupt interface between two stoichiometric slabs in vacuum, at 0 K, with the film strained to the substrate. Indices are on the axes of each space group's standard setting. Each crystal was relaxed beforehand in r²SCAN+rVV10 in VASP. The learned potential PET-MAD ranked its faces and endings, and with D3 chose the arrangement, and but for magnetic metals and some other magnets set the film's thinning and inner displacements and each slab's far face, which DFT holds as they are. r²SCAN+rVV10 in our DFT code (PAW, 480 eV, dipole correction) relaxed up to 6 Å on each side of the interface, and the same atoms of each slab alone, for up to three pairs of endings. The values are those of the pair with the highest work of separation less the cost of its two cuts, which is the potential's less what the bare slabs gain in DFT. Band edges are those of the unstrained bulk crystals in HSE06, plus any spin–orbit shift from r²SCAN in VASP, lined up by the atoms' potentials in each slab's middle, and followed to the interface along any field there.", "check_against_measurements": {"summary": "The barriers were compared with published measurements on 249 pairs, whatever face was measured and with a pair's two barriers related by its measured gap, and were 0.45 eV off for electrons and 0.53 for holes (root mean square), with the largest misses on wide gaps. Their differences between two substrates under one metal beat predicting none, though for electrons only narrowly without the gaps of over 5 eV, but those between two metals on one substrate didn't: they were 0.44 eV off against 0.38, though 70% of those measured at 0.2 eV or more had the right sign. The works were compared with those of 62 pairs, mostly from liquid drops on ceramics or glass and then raised by 28% (the median by which the solid metals' calculated surface energies exceed their liquids' measured surface tensions), and were 0.76 J/m² too high on average, most of all on nitrides, SiC and diamond, and their differences were worse than predicting none (1.04 against 0.54 J/m²). The dipole is unchecked. Where two metals' barriers were calculated to differ by 0.65 eV or more, the measured difference was typically a third of that, so a ranking of metals is the calculation's, and may not hold in real contacts. The 25 electron barriers that were calculated at 0.6 eV or less, with 1.5 eV or more for holes, were 0.5 eV too low on average. About a fifth of the library was added after this comparison: most of its magnets, ordered alloys and semimetals, every crystal of over 24 atoms, and those with Pr, Nd or a noble gas. Eleven electron barriers with those metals, seven of them Cr's, were then 0.77 eV off, or 0.43 without Cr on BN, which was 2.2 eV too low. Three more were stopped unfinished.", "properties": {"electron barrier": {"bar": "missed, with an error in a change of substrate of 0.63 eV, against a bar of 0.40 and 1.31 for predicting no change", "least_change_taken_as_resolved": "0.65 eV"}, "hole barrier": {"bar": "missed, with an error in a change of substrate of 0.80 eV, against a bar of 0.40 and 1.71 for predicting no change", "least_change_taken_as_resolved": "0.8 eV"}}, "failed": {"a barrier's change between two metals on one substrate": "an error of 0.44 eV, against a bar of 0.40 and 0.38 for predicting no change", "work of separation": "an error in a change of 1.04 J/m², against a bar of 0.45 and 0.54 for predicting no change"}}, "known_limit": "Against measurements of liquid metals on crystals with a gap, this method's works of separation did worse than predicting no change. They are those of ideal, clean faces, and can be many times the measured ones, above all on diamond, SiC and nitrides. Our DFT code often warns that a k-mesh, which is shifted off Γ, lacks the crystal's symmetry. For 107 bulk crystals with that warning, the HSE06 gaps were within 0.1 eV of VASP's. Its effect on the slabs is untested.", "warnings": ["Nothing tests how far the two crystals would react in time, or whether this interface could be grown. Other faces, endings or oxygen contents can give very different values."], "caution": "Some of these results are doubtful; see the notes after them.", "substrate": {"formula": "HfO2", "space_group": "Fm-3m", "lattice_lengths_A": [5.038, 5.038, 5.038], "face": "(111)", "cells_in_the_ending": 1, "outer_planes_before_relaxing": "O, Hf at 0.7 Å, O at 1.5 Å, O at 2.9 Å", "on_the_relaxed_bare_face": "each element's outermost atom lies at a depth of 0.0 Å for O and 0.8 Å for Hf", "hse06_gap_eV": 5.43, "r2scan_rvv10_gap_without_spin_orbit_coupling_eV": 4.29, "spin_orbit_coupling_included": true, "bare_ionisation_energy_eV": 7.87, "bare_electron_affinity_eV": 2.43}, "film": {"formula": "Ta4AlC3", "space_group": "P6_3/mmc", "lattice_lengths_A": [3.118, 3.118, 24.13], "face": "(0001)", "cells_in_the_ending": 1, "outer_planes_before_relaxing": "Ta, C at 1.2 Å, Ta at 2.5 Å", "on_the_relaxed_bare_face": "each element's outermost atom lies at a depth of 0.0 Å for Ta, 1.2 Å for C and 9.9 Å for Al", "note": "The lattice lengths are the unstrained crystal's, and the bare levels the strained film's.", "bare_work_function_eV": 4.94}, "fit": "4 cells of Ta₄AlC₃(0001) on 3 of HfO₂(111), with [2-1-10] along [1-21], in 33.0 Å² and 95 atoms; the film is strained by −1.1% and −1.1% in the plane and +1.2% along its normal", "values": {"electron_barrier_eV": 1.03, "hole_barrier_eV": 4.4, "work_of_separation_J_per_m2": 1.69, "shortest_distance_across_A": 2.16, "interface_dipole_eV": 1.48}, "standard_errors": {}, "definitions": {"electron_barrier_eV": "The substrate's conduction edge less the Fermi level.", "hole_barrier_eV": "The Fermi level less the substrate's valence edge.", "work_of_separation_J_per_m2": "The energy to part the interface into two relaxed slabs, with the film still strained.", "shortest_distance_across_A": "The shortest distance between an atom of the substrate and one of the film.", "interface_dipole_eV": "How far joining raises the film's levels against the substrate's, from where a common vacuum level puts them."}, "search": ["the learned potential PET-MAD, with D3's dispersion, relaxed 32 placings of 2 pairs of endings, and has a work of separation of 2.33 J/m² for this one", "HfO₂ ends, before relaxing and in one cell of its face, in O, Hf at 0.7 Å, O at 1.5 Å, O at 2.9 Å", "Ta₄AlC₃ ends, before relaxing and in one cell of its face, in Ta, C at 1.2 Å, Ta at 2.5 Å"], "other_endings": ["in the same DFT with Ta₄AlC₃ ending in Al, Ta at 2.2 Å, which ranks 0.12 J/m² behind: electron barrier 1.20 eV, hole barrier 4.23 eV, dipole +0.80 eV and work of separation 1.58 J/m², with a bare work function of 4.43 eV for Ta₄AlC₃ and Al–O nearest across (its joined cell's furthest atom, of O, moved 0.40 Å)"], "bonding": "shortest distance across 2.16 Å (Ta–O, the film's atom first); contacts within 1.17 times their covalent radii and 0.7 Å of both atoms' shortest: Ta–O 15.2 per nm² at 2.16–2.38 Å, Ta–Hf 3.0 per nm² at 2.98 Å", "structure": {"cell_A": [[0.0, 6.17, 0.0], [-5.344, -3.085, 0.0], [0.0, 0.0, 44.8]], "symbols": "O Hf O O Hf O O Hf O O Hf O O Hf O O Hf O O Hf O O Hf O O Hf O O Hf O O Hf O O Hf O O Hf O O Hf O O Hf O O Hf O O Hf O O Hf O O Hf O O Hf O O Hf O Al Ta C Ta C Ta C Ta Al Ta C Ta C Ta C Ta Al Ta C Ta C Ta C Ta Al Ta C Ta C Ta C Ta", "substrate_atoms": 63, "positions_from_the_learned_potential_A": [[-3.56, 2.06, 6.96], [-3.57, -0.01, 7.76], [-1.78, 1.03, 8.49], [-3.56, -0.0, 9.89], [-1.79, 1.03, 10.63], [-3.56, 2.06, 11.36], [-1.78, 1.03, 12.83], [-3.56, 2.06, 13.55], [-3.56, 0.0, 14.28], [-3.56, 2.06, 15.73], [-3.56, 0.0, 16.46], [-1.78, 1.03, 17.19], [-3.56, 0.0, 18.64], [-1.78, 1.03, 19.37], [-3.56, 2.06, 20.1], [-1.78, 1.03, 21.6], [-3.57, 2.06, 22.23], [-3.6, 0.04, 23.04], [-3.5, 2.11, 24.56], [-3.62, 0.03, 25.17], [-1.75, 1.05, 26.33], [-5.34, -1.03, 6.96], [-0.0, 6.16, 7.76], [-3.56, 4.11, 8.49], [-5.34, 3.08, 9.89], [-3.57, -2.06, 10.63], [-0.0, 2.06, 11.36], [-3.56, -2.06, 12.83], [-5.34, -1.03, 13.55], [-0.0, 0.0, 14.28], [-5.34, -1.03, 15.73], [-0.0, 0.0, 16.46], [-3.56, -2.06, 17.19], [-0.0, 0.0, 18.64], [-3.56, 4.11, 19.37], [-5.34, -1.03, 20.1], [-3.56, -2.05, 21.61], [-0.0, 2.06, 22.23], [-0.0, 6.12, 23.04], [-5.33, -1.11, 24.54], [-0.03, 6.1, 25.17], [-3.55, -2.01, 26.38], [-1.78, 5.14, 6.96], [-1.78, 3.08, 7.76], [-5.34, 1.03, 8.49], [-1.78, 3.08, 9.89], [-0.01, 4.11, 10.63], [-1.78, 5.14, 11.36], [-0.0, 4.11, 12.83], [-1.78, -1.03, 13.55], [-1.78, 3.09, 14.28], [-1.78, -1.03, 15.73], [-1.78, 3.09, 16.46], [-0.0, 4.11, 17.19], [-1.78, 3.09, 18.64], [0.0, 4.11, 19.37], [-1.78, -1.03, 20.1], [-0.0, 4.11, 21.56], [-1.78, 5.14, 22.23], [-1.74, 3.1, 23.04], [-1.86, -0.99, 24.55], [-1.71, 3.1, 25.17], [-0.0, 4.11, 25.81], [-3.54, 1.06, 37.84], [-5.33, 1.07, 35.63], [-4.44, 2.61, 34.42], [-3.55, 1.06, 33.12], [-5.33, 1.06, 31.8], [-4.43, 2.58, 30.43], [-3.53, 1.04, 29.16], [-5.33, 1.06, 27.92], [-3.54, -2.02, 37.84], [-5.33, -2.02, 35.63], [-4.44, -0.48, 34.42], [-3.55, -2.02, 33.12], [-5.32, -2.03, 31.8], [-4.46, -0.47, 30.43], [-3.55, -2.02, 29.18], [-5.32, -2.02, 27.97], [-0.87, 2.6, 37.84], [-2.66, 2.61, 35.63], [-1.77, 4.15, 34.42], [-0.87, 2.61, 33.12], [-2.65, 2.61, 31.8], [-1.75, 4.16, 30.43], [-0.9, 2.6, 29.15], [-2.67, 2.62, 27.98], [-0.87, -0.48, 37.84], [-2.66, -0.48, 35.63], [-1.77, 1.06, 34.42], [-0.87, -0.48, 33.12], [-2.66, -0.48, 31.8], [-1.76, 1.06, 30.49], [-0.87, -0.46, 29.16], [-2.65, -0.49, 27.97]], "relaxed_positions_A": [[-3.56, 2.06, 6.96], [-3.57, -0.01, 7.76], [-1.78, 1.03, 8.49], [-3.56, -0.0, 9.89], [-1.79, 1.03, 10.63], [-3.56, 2.06, 11.36], [-1.78, 1.03, 12.83], [-3.56, 2.06, 13.55], [-3.56, 0.0, 14.28], [-3.56, 2.06, 15.73], [-3.56, 0.0, 16.46], [-1.78, 1.03, 17.19], [-3.56, 0.0, 18.64], [-1.78, 1.03, 19.37], [-3.56, 2.06, 20.1], [-1.79, 1.0, 21.53], [-3.53, 2.09, 22.29], [-3.58, 0.1, 23.04], [-3.54, 2.33, 24.51], [-3.6, 0.18, 25.12], [-1.84, 0.95, 25.83], [-5.34, -1.03, 6.96], [-0.0, 6.16, 7.76], [-3.56, 4.11, 8.49], [-5.34, 3.08, 9.89], [-3.57, -2.06, 10.63], [-0.0, 2.06, 11.36], [-3.56, -2.06, 12.83], [-5.34, -1.03, 13.55], [0.0, 0.0, 14.28], [-5.34, -1.03, 15.73], [0.0, 0.0, 16.46], [-3.56, -2.06, 17.19], [0.0, 0.0, 18.64], [-3.56, 4.11, 19.37], [-5.34, -1.03, 20.1], [-3.57, -2.04, 21.6], [-0.02, 2.05, 22.27], [-0.08, 6.14, 23.02], [-5.23, -1.11, 24.58], [-0.19, 6.09, 25.18], [-3.39, -1.03, 26.78], [-1.78, 5.14, 6.96], [-1.78, 3.08, 7.76], [-5.34, 1.03, 8.49], [-1.78, 3.08, 9.89], [-0.01, 4.11, 10.63], [-1.78, 5.14, 11.36], [0.0, 4.11, 12.83], [-1.78, -1.03, 13.55], [-1.78, 3.09, 14.28], [-1.78, -1.03, 15.73], [-1.78, 3.09, 16.46], [0.0, 4.11, 17.19], [-1.78, 3.09, 18.64], [0.0, 4.11, 19.37], [-1.78, -1.03, 20.1], [0.02, 4.12, 21.53], [-1.76, 5.1, 22.28], [-1.7, 3.03, 22.95], [-1.91, -1.19, 24.5], [-1.66, 2.99, 25.34], [0.07, 4.19, 25.92], [-3.29, 1.92, 38.03], [-5.08, 1.92, 35.82], [-4.19, 3.46, 34.6], [-3.29, 1.92, 33.31], [-5.08, 1.92, 31.98], [-4.19, 3.45, 30.63], [-3.29, 1.91, 29.32], [-5.06, 1.89, 28.1], [-3.29, -1.17, 38.03], [-5.08, -1.16, 35.82], [-4.19, 0.38, 34.6], [-3.29, -1.17, 33.31], [-5.08, -1.16, 31.97], [-4.19, 0.41, 30.62], [-3.29, -1.11, 29.4], [-5.03, -1.2, 28.18], [-0.62, 3.46, 38.03], [-2.4, 3.47, 35.82], [-1.51, 5.01, 34.6], [-0.62, 3.46, 33.31], [-2.4, 3.46, 31.97], [-1.49, 5.01, 30.62], [-0.63, 3.45, 29.31], [-2.45, 3.5, 28.17], [-0.62, 0.38, 38.03], [-2.4, 0.38, 35.82], [-1.51, 1.92, 34.6], [-0.62, 0.38, 33.31], [-2.4, 0.38, 31.97], [-1.52, 1.94, 30.64], [-0.61, 0.37, 29.33], [-2.36, 0.41, 28.09]], "largest_force_eV_per_A": 0.052}, "notes_on_the_results": {"warnings": ["The joined cell has rearranged, moving an atom of O in HfO₂ by 1.4 Å, and another search could end elsewhere.", "The crystals have begun to react or mix, and the values include that. These atoms have lost at least half of their shortest bonds to their own crystal, and are bonded to the other: 1 O of HfO₂ (from Hf to Ta)."]}, "run_times": ["structure search with the learned potential PET-MAD and D3 (95 atoms): 164 s on 16 vCPUs (AMD EPYC).", "r²SCAN+rVV10 potentials and edges of a bulk crystal in our DFT code (3 atoms): 7 s on 16 vCPUs (Intel Xeon).", "HSE06 band edges of a bulk crystal in our DFT code (3 atoms): 8 s on 16 vCPUs (Intel Xeon).", "r²SCAN+rVV10 relaxation of a slab in our DFT code, 7 runs (32 to 95 atoms): 55 to 1,518 s each on 16 vCPUs (AMD EPYC).", "r²SCAN+rVV10 single point of a slab in our DFT code, 5 runs (32 to 95 atoms): 20 to 268 s each on 16 vCPUs (AMD EPYC, Intel Xeon)."]}